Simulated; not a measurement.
{"what": "One Cl atom of 25 eV hits a monolayer of MoS₂, along the normal, as an ion from a plasma would", "aimed_at": "point 1 of an evenly scattered sequence", "series": "Other records change one of the energy, the projectile, the angle, the aim and the surface.", "method": "Born–Oppenheimer dynamics on r²SCAN forces from plane-wave PAW DFT in VASP, at a cutoff of 400 eV, with the PAW files S_GW, Mo_sv_GW and Cl_h, the Γ point, Gaussian smearing of 0.08 eV and no dipole correction. Our script moved the atoms by velocity Verlet, with a varying time step. The slab was relaxed in r²SCAN, to forces of 0.01 eV/Å, and starts at rest, with no thermal or zero-point motion. The Cl arrives as a neutral atom with 25 eV far from the surface, and stands for an ion that has been neutralised on its way in. It starts spin-polarised, and the total spin is free to change. Atoms over 7.1 Å to the side of the first contact have a weak friction, which takes up what would have spread sideways, unless the projectile has touched them or they're off their sites. Spin-polarised states are tried as atoms come loose. They're also tried every 70 steps while a bond is broken. If a trial's state is lower, and the atom or group that gains the moment is loose, that gets the difference back as motion, having been pulled back by too high a state. Otherwise the difference is lost. Whatever comes clear of the slab is taken out of the cell, and its energy is corrected for the rest of its way by calculating it and the slab apart. The run ends 60 fs after the last atom had 1 eV or was on its way out, or at a limit of time or steps. It goes on for up to 510 fs after the hardest collision while a halogen, or a projectile heavier than He, is driven in and most of the energy is potential, since it may then rebound. If a bond has changed, or the slab has gained or lost an atom, it's then relaxed with its back held, which is a sudden quench. Any fall to another spin state that VASP made by itself, between trials, counts in the total's error.", "surface": "The sheet has the bulk crystal's lattice, and hangs free. For this impact it was repeated sideways, to 2.25 times the area. The cell is Mo₃₆S₇₂, over 314 Å², and 3.1 Å thick.", "known_errors": "This is one trajectory, and no yield or mean. The first collision changes smoothly with the aim and the energy, but what leaves and what damage stays can change wholly with a shift of a few tenths of an Å, as a real surface's vibrations would bring. The surface is undamaged, where one under a plasma is soon disordered. The electrons stay in their ground state, so an ion's neutralisation energy and any heating of the electrons are left out. Along the part of its path that lies no more than 1 Å outside the slab, Lindhard and Scharff's formula puts the projectile's loss to them at 1.7 eV (7% of its energy), which is only a rough guide for so slow an atom. The usual cells' sizes and frictions were tested with the learned potential NEP89 and a ZBL repulsion, on 780 impacts of Ar at 25 to 75 eV on 13 surfaces, against cells of about 800 to 1,500 atoms, which for the amorphous ones were wider but no deeper. The projectile's fate was the same in 97%, and the energy that it kept differed by a mean 0.4% of the impact's. Where either cell lost an atom off its top, both lost as many in about 70%. The counts of broken bonds differed by 28% of their mean. The sheet has no substrate, which would stiffen it, and could catch or send back what passes through. This sort of impact hasn't been checked against measurements.", "doubts": ["Some of these results are doubtful; see the notes after them."], "depths": "Depths count down from the host's top, which is the highest atom of its own elements in the slab at rest, outside any loose molecule, and are negative above that. Bonds are judged by distance.", "first_atoms_near_the_line_of_flight_in_r²SCAN": [{"atom": "S", "depth_Å": 0.0, "off_the_line_by_Å": 1.44, "bonded_to": "3 Mo", "its_shortest_bond_Å": 2.4, "Bader_charge_e": -0.65}, {"atom": "S", "depth_Å": 0.0, "off_the_line_by_Å": 1.89, "bonded_to": "3 Mo", "its_shortest_bond_Å": 2.4, "Bader_charge_e": -0.65}, {"atom": "Mo", "depth_Å": 1.56, "off_the_line_by_Å": 1.42, "bonded_to": "6 S", "its_shortest_bond_Å": 2.4, "Bader_charge_e": 1.29}, {"atom": "Mo", "depth_Å": 1.56, "off_the_line_by_Å": 1.91, "bonded_to": "6 S", "its_shortest_bond_Å": 2.4, "Bader_charge_e": 1.29}], "outcome_in_r²SCAN": "The Cl stays, and once relaxed lies 2.4 Å above the host's top, bonded to 1 S (2.45 Å). Nothing leaves within 700 fs. Once relaxed, the slab's remaining atoms are within 0.1 Å of their places, and no bond between them is broken or new.", "the_trajectory_in_r²SCAN": {"fs": 700, "steps": 249, "the_projectile's_greatest_depth_Å": 1.39, "its_closest_approaches_Å": {"Mo": 1.93, "S": 1.6}, "greatest_kinetic_energy_of_one_of_the_slab's_atoms_eV": {"S": {"in_the_trajectory": 4.36, "from_a_head-on_collision_of_two_free_atoms": 24.94}, "Mo": {"in_the_trajectory": 2.28, "from_a_head-on_collision_of_two_free_atoms": 19.7}}, "where_the_energy_is_at_the_end_eV": {"the_motion_of_all_that_left": 0.0, "the_motion_of_all_that_stayed": 8.82, "potential_energy": 9.76, "taken_up_by_friction": 5.89, "lost_by_the_total's_error": 0.52}, "some_steps": {"columns": ["fs", "the projectile's depth, Å", "its kinetic energy, eV", "its nearest atom, Å", "the slab's kinetic energy, eV", "the potential energy, eV"], "rows": [[0.8, -3.41, 25.28, "S 3.70", 0.0, -0.28], [6.1, -2.78, 25.43, "S 3.13", 0.0, -0.43], [11.5, -2.15, 25.39, "S 2.58", 0.0, -0.39], [16.9, -1.52, 24.01, "S 2.08", 0.02, 0.96], [22.6, -0.9, 18.35, "S 1.68", 0.25, 6.38], [25.5, -0.63, 14.11, "S 1.60", 1.05, 9.84], [29.9, -0.29, 9.98, "S 1.69", 3.99, 11.0], [39.3, 0.29, 6.39, "S 2.05", 6.1, 12.47], [182.4, 0.59, 2.16, "Mo 2.35", 7.15, 15.09], [322.0, -1.24, 0.27, "S 2.38", 10.64, 12.29], [489.9, -3.05, 0.05, "S 3.20", 11.69, 9.23], [700.2, -1.59, 0.24, "S 1.96", 8.59, 9.76]]}}, "the_hardest_collision": {"about": "The step with the greatest force on the projectile, before anything had left. Its potential energy counts from the slab at rest and the projectile far away, and is a single point in each method on r²SCAN's structures.", "fs": 25.5, "depth_Å": -0.63, "nearest_atom": "S", "distance_Å": 1.6, "r²SCAN_force_eV_per_Å": 21.7, "the_projectile's_kinetic_energy_eV": 14.11, "potential_energy_eV": {"r²SCAN": 9.84, "r²SCAN+rVV10": 9.65, "PBEsol": 8.73, "RPBE": 10.25}, "the_methods'_spread": "1.52 eV, which is 6% of the impact's energy"}, "afterwards": {"about": "The slab was relaxed in r²SCAN to forces of 0.07 eV/Å, which can leave a few tenths of an eV of strain. The lasting energy is that of this slab over the untouched slab's and the free projectile's. The other methods' are single points on r²SCAN's structures. One k-point couples the damage to its periodic images, so each method's value includes +0.00 eV, by which a shifted 2×2 mesh changes r²SCAN's on the same structures. Places are given less the layer's own drift and ripples.", "lasting_energy_eV (negative is downhill)": {"r²SCAN": -0.7, "r²SCAN+rVV10": -0.83, "PBEsol": -1.02, "RPBE": -0.57}, "methods_on_its_sign": "they agree", "net_moment_before_and_after_μB": [0.0, 1.0], "the_projectile's_place": "-0.14 -1.61 2.38"}, "starting_structure": {"about": "36 atoms at and beneath the first contact, relaxed in r²SCAN. All places are in Cartesian Å, with x and y from the aim, and z from the host's top. The line of flight crosses x = y = 0 at z = 2.00.", "cell": [[-19.039, 0.0, 0.0], [-9.52, -16.488, 0.0], [0.0, 0.0, 17.1]], "r²SCAN_gap_on_these_k-points_eV": 1.78, "atoms": ["S 0.26 -1.41 0.00", "S -1.33 1.34 0.00", "S 1.84 1.34 0.00", "S -2.92 -1.41 0.00", "S 3.43 -1.41 0.00", "S 0.26 4.08 0.00", "S -1.33 -4.16 0.00", "S 1.84 -4.16 0.00", "S -4.50 1.34 0.00", "S -2.92 4.08 0.00", "S 5.02 1.34 0.00", "S 3.43 4.08 0.00", "Mo -1.33 -0.50 -1.56", "Mo 1.84 -0.50 -1.56", "Mo 0.26 2.25 -1.56", "Mo 0.26 -3.25 -1.56", "Mo -2.92 2.25 -1.56", "Mo 3.43 2.25 -1.56", "Mo -2.92 -3.25 -1.56", "Mo -4.50 -0.50 -1.56", "Mo 3.43 -3.25 -1.56", "Mo 5.02 -0.50 -1.56", "Mo -1.33 5.00 -1.56", "Mo 1.84 5.00 -1.56", "S 0.26 -1.41 -3.11", "S -1.33 1.33 -3.11", "S 1.84 1.33 -3.11", "S -2.92 -1.41 -3.11", "S 3.43 -1.41 -3.11", "S 0.26 4.08 -3.11", "S -1.33 -4.16 -3.11", "S 1.84 -4.16 -3.11", "S -4.50 1.33 -3.11", "S -2.92 4.08 -3.11", "S 5.02 1.33 -3.11", "S 3.43 4.08 -3.11"]}, "notes_on_the_results": {"doubts": ["The run reached its limit of time at 700 fs, so more might yet have happened."]}, "run_times": ["r²SCAN relaxation in VASP (108 atoms): 1,553 s on 32 vCPUs (AMD EPYC).", "single points of a free atom or molecule in VASP, in several spin states (r²SCAN) (1 atoms): 28 s on 16 vCPUs (AMD EPYC).", "a leg of a r²SCAN trajectory in VASP, 12 runs (109 atoms): 3,071 to 8,455 s each on 32 vCPUs (AMD EPYC, Intel Xeon).", "single points in VASP (r²SCAN, r²SCAN+rVV10, PBEsol, RPBE), 3 runs (108 to 109 atoms): 1,000 to 1,239 s each on 32 vCPUs (AMD EPYC, Intel Xeon).", "single points of a free atom or molecule in VASP, in several spin states (r²SCAN, r²SCAN+rVV10, PBEsol, RPBE) (1 atoms): 68 s on 16 vCPUs (AMD EPYC).", "r²SCAN relaxation in VASP, after an impact (109 atoms): 3,811 s on 32 vCPUs (Intel Xeon).", "single point in VASP (r²SCAN), 2 runs (108 to 109 atoms): 1,267 to 2,343 s each on 32 vCPUs (AMD EPYC).", "r²SCAN single point in VASP, with Bader's charges by critic2 (108 atoms): 309 s on 32 vCPUs (AMD EPYC)."]}